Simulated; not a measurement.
{"material": "Fd-3m LaMg₂(111) on 6H SiC(0001)B", "family": "metals on semiconductors and insulators", "design": {"substrate": "SiC 6H", "film": "LaMg2", "fit": 1}, "method": "One abrupt interface between two stoichiometric slabs in vacuum, at 0 K, with the film strained to the substrate. Indices are on the axes of each space group's standard setting. Each crystal was relaxed beforehand in r²SCAN+rVV10 in VASP. The learned potential PET-MAD ranked its faces and endings, and with D3 chose the arrangement, and but for magnetic metals and some other magnets set the film's thinning and inner displacements and each slab's far face, which DFT holds as they are. r²SCAN+rVV10 in our DFT code (PAW, 480 eV, dipole correction) relaxed up to 6 Å on each side of the interface, and the same atoms of each slab alone, for up to three pairs of endings. The values are those of the pair whose joined cell has the lowest energy in that DFT, once their unlike far faces are allowed for. The joined cells have the same atoms, and what one far face costs more than another is taken from single points of the same method, on slabs as wide as one repeat of the ending, which have those far faces, as the potential relaxed them, under the same top. A pair whose interface has other shares of the elements can't be compared in that way. It is placed by its work of separation less the cost of its two cuts, which is the potential's with the bare slabs' gain in DFT taken off, against a pair that differs from it in nothing else, and where two do, against the one that puts it further forward. Band edges are those of the unstrained bulk crystals in HSE06, plus any spin–orbit shift, lined up by the atoms' potentials in each slab's middle, and followed to the interface along any field there.", "check_against_measurements": {"summary": "The barriers were compared with published measurements on 249 pairs, whatever face was measured and with a pair's two barriers related by its measured gap, and were 0.45 eV off for electrons and 0.53 for holes (root mean square), with the largest misses on wide gaps. Their differences between two substrates under one metal beat predicting none, though for electrons only narrowly without the gaps of over 5 eV, but those between two metals on one substrate didn't: they were 0.44 eV off against 0.38, though 70% of those measured at 0.2 eV or more had the right sign. The works were compared with those of 62 pairs, mostly from liquid drops on ceramics or glass and then raised by 28% (the median by which the solid metals' calculated surface energies exceed their liquids' measured surface tensions), and were 0.76 J/m² too high on average, most of all on nitrides, SiC and diamond, and their differences were worse than predicting none (1.04 against 0.54 J/m²). The dipole is unchecked. Where two metals' barriers were calculated to differ by 0.65 eV or more, the measured difference was typically a third of that, so a ranking of metals is the calculation's, and may not hold in real contacts. The 25 electron barriers that were calculated at 0.6 eV or less, with 1.5 eV or more for holes, were 0.5 eV too low on average. About a fifth of the library was added after this comparison: most of its magnets, ordered alloys and semimetals, every crystal of over 24 atoms, and those with Pr, Nd or a noble gas. Eleven electron barriers with those metals, seven of them Cr's, were then 0.77 eV off, or 0.43 without Cr on BN, which was 2.2 eV too low. Three more were stopped unfinished.", "properties": {"electron barrier": {"bar": "missed, with an error in a change of substrate of 0.63 eV, against a bar of 0.40 and 1.31 for predicting no change", "least_change_taken_as_resolved": "0.65 eV"}, "hole barrier": {"bar": "missed, with an error in a change of substrate of 0.80 eV, against a bar of 0.40 and 1.71 for predicting no change", "least_change_taken_as_resolved": "0.8 eV"}}, "failed": {"a barrier's change between two metals on one substrate": "an error of 0.44 eV, against a bar of 0.40 and 0.38 for predicting no change", "work of separation": "an error in a change of 1.04 J/m², against a bar of 0.45 and 0.54 for predicting no change"}}, "known_limit": "Against measurements of liquid metals on crystals with a gap, this method's works of separation did worse than predicting no change. They are those of ideal, clean faces, and can be many times the measured ones, above all on diamond, SiC and nitrides.", "warnings": ["Nothing tests how far the two crystals would react in time, or whether this interface could be grown. Other faces, endings or oxygen contents can give very different values."], "caution": "Some of these results are doubtful; see the notes after them.", "substrate": {"formula": "SiC", "space_group": "P6_3mc (6H)", "lattice_lengths_A": [3.074, 3.074, 15.086], "face": "(0001)B", "cells_in_the_ending": 4, "outer_planes_before_relaxing": "Si, C₄ at 1.9 Å, Si₄ at 2.5 Å", "on_the_relaxed_bare_face": "each element's outermost atom lies at a depth of 0.0 Å for Si and 0.9 Å for C", "hse06_gap_eV": 2.91, "r2scan_rvv10_gap_without_spin_orbit_coupling_eV": 2.36, "spin_orbit_coupling_included": false, "bare_ionisation_energy_eV": 5.85, "bare_electron_affinity_eV": 2.94}, "film": {"formula": "LaMg2", "space_group": "Fd-3m", "lattice_lengths_A": [8.759, 8.759, 8.759], "face": "(111)", "cells_in_the_ending": 1, "outer_planes_before_relaxing": "La, Mg at 0.6 Å, La at 1.3 Å", "on_the_relaxed_bare_face": "each element's outermost atom lies at a depth of 0.0 Å for La and 0.4 Å for Mg", "note": "The lattice lengths are the unstrained crystal's, and the bare levels the strained film's.", "bare_work_function_eV": 3.12}, "fit": "1 cell of LaMg₂(111) on 4 of SiC(0001)B, with [01-1] along [11-20], in 32.7 Å² and 90 atoms; the film is strained by −0.7% and −0.7% in the plane and +0.6% along its normal", "values": {"electron_barrier_eV": 2.04, "hole_barrier_eV": 0.88, "work_of_separation_J_per_m2": 3.1, "shortest_distance_across_A": 2.32, "interface_dipole_eV": -1.86}, "standard_errors": {"electron_barrier_eV": 0.13, "hole_barrier_eV": 0.13, "interface_dipole_eV": 0.13}, "definitions": {"electron_barrier_eV": "The substrate's conduction edge less the Fermi level.", "hole_barrier_eV": "The Fermi level less the substrate's valence edge.", "work_of_separation_J_per_m2": "The energy to part the interface into two relaxed slabs, with the film still strained.", "shortest_distance_across_A": "The shortest distance between an atom of the substrate and one of the film.", "interface_dipole_eV": "How far joining raises the film's levels against the substrate's, from where a common vacuum level puts them.", "standard_errors": "Rough allowances for tied endings, a field in a slab, charge in r²SCAN's bands or a semimetal's gap on the k-mesh. They aren't statistical, and leave out the method's own error."}, "search": ["the learned potential PET-MAD, with D3's dispersion, relaxed 96 placings of 6 pairs of endings, and has a work of separation of 3.13 J/m² for this one", "SiC(0001)B is made neutral by a partly filled outer plane, and ends, before relaxing and in 4 cells of its face, in Si, C₄ at 1.9 Å, Si₄ at 2.5 Å", "LaMg₂ ends, before relaxing and in one cell of its face, in La, Mg at 0.6 Å, La at 1.3 Å"], "other_endings": ["in the same DFT with SiC ending in C₃, Si₄ at 0.6 Å, C₄ at 2.5 Å, which ranks 0.16 J/m² behind: electron barrier 1.04 eV, hole barrier 1.88 eV, dipole −2.38 eV and work of separation 3.81 J/m², with a bare ionisation energy of 7.38 eV for SiC and Mg–C nearest across (its joined cell's furthest atom, of Mg, moved 0.23 Å; less sure, for a field in a slab and states deep in a bare slab's gap)", "in the same DFT with SiC ending in C₃, Si₄ at 0.6 Å, C₄ at 2.5 Å and LaMg₂ ending in Mg₃, La at 1.9 Å, Mg at 2.5 Å, which ranks 0.41 J/m² behind: electron barrier 0.66 eV, hole barrier 2.25 eV, dipole −1.27 eV and work of separation 3.54 J/m², with a bare ionisation energy of 7.38 eV for SiC, a bare work function of 3.85 eV for LaMg₂ and Mg–C nearest across (its joined cell's furthest atom, of La, moved 0.65 Å; less sure, for a field in a slab and states deep in a bare slab's gap)"], "bonding": "shortest distance across 2.32 Å (Mg–C, the film's atom first); contacts within 1.17 times their covalent radii and 0.7 Å of both atoms' shortest: Mg–C 9.2 per nm² at 2.32 Å, La–Si 6.1 per nm² at 2.71–2.83 Å, La–C 9.2 per nm² at 2.77–2.78 Å, Mg–Si 9.2 per nm² at 2.78 Å", "structure": {"cell_A": [[6.149, 0.0, 0.0], [-3.074, 5.325, 0.0], [0.0, 0.0, 50.4]], "symbols": "Si Si Si C C C C Si Si Si Si C C C C Si Si Si Si C C C C Si Si Si Si C C C C Si Si Si Si C C C C Si Si Si Si C C C C Si Si Si Si C C C C Si Si Si Si C C C C Si Si Si Si C C C C Si Mg Mg Mg La Mg La Mg Mg Mg La Mg La Mg Mg Mg La Mg La", "substrate_atoms": 72, "positions_from_the_learned_potential_A": [[1.49, 4.41, 7.12], [-1.49, 4.41, 7.12], [0.0, 1.83, 7.12], [6.15, 0.0, 7.35], [-1.52, 2.67, 7.38], [-0.0, 5.31, 7.38], [1.52, 2.67, 7.38], [0.0, 0.0, 9.35], [4.59, 2.65, 9.24], [3.07, 0.03, 9.24], [1.56, 2.65, 9.24], [1.53, 4.44, 9.88], [3.07, 1.78, 9.9], [-1.53, 4.44, 9.88], [0.0, 1.78, 9.88], [1.54, 4.44, 11.79], [3.07, 1.77, 11.79], [-1.54, 4.44, 11.79], [-0.0, 1.77, 11.79], [4.61, 0.89, 12.41], [3.07, 3.55, 12.41], [1.54, 0.89, 12.41], [-0.0, 3.55, 12.41], [4.61, 0.89, 14.3], [3.07, 3.55, 14.3], [1.54, 0.89, 14.3], [-0.0, 3.55, 14.3], [0.0, 0.0, 14.92], [-1.54, 2.66, 14.92], [3.07, -0.0, 14.92], [1.54, 2.66, 14.92], [0.0, 0.0, 16.81], [-1.54, 2.66, 16.81], [3.07, -0.0, 16.81], [1.54, 2.66, 16.81], [4.61, 0.89, 17.44], [3.07, 3.55, 17.44], [1.54, 0.89, 17.44], [-0.0, 3.55, 17.44], [4.61, 0.89, 19.33], [3.07, 3.55, 19.33], [1.54, 0.89, 19.33], [-0.0, 3.55, 19.33], [1.54, 4.44, 19.95], [3.07, 1.77, 19.95], [-1.54, 4.44, 19.95], [-0.0, 1.77, 19.95], [1.54, 4.44, 21.84], [3.07, 1.77, 21.84], [-1.54, 4.44, 21.84], [-0.0, 1.77, 21.84], [0.0, 0.0, 22.46], [-1.54, 2.66, 22.46], [3.07, -0.0, 22.46], [1.54, 2.66, 22.46], [3.07, 5.32, 24.36], [-1.53, 2.66, 24.36], [-0.0, 5.32, 24.36], [1.53, 2.66, 24.36], [1.54, 4.44, 24.98], [3.07, 1.77, 24.97], [-1.54, 4.44, 24.98], [-0.0, 1.77, 24.98], [1.55, 4.44, 26.89], [3.07, 1.77, 26.86], [-1.55, 4.44, 26.89], [0.0, 1.76, 26.89], [4.62, 0.88, 27.54], [3.08, 3.55, 27.54], [1.53, 0.88, 27.54], [-0.0, 3.55, 27.44], [0.01, 3.55, 29.28], [-0.0, 1.79, 43.28], [-1.53, 4.44, 43.27], [1.53, 4.44, 43.28], [3.07, 1.78, 41.46], [-0.0, 3.56, 40.81], [-0.01, 0.02, 40.26], [3.08, 0.02, 38.32], [1.54, 2.68, 38.33], [-1.54, 2.68, 38.32], [0.0, 0.02, 36.41], [3.07, 1.79, 35.78], [-0.0, 3.57, 35.12], [3.07, 3.57, 33.3], [4.6, 0.91, 33.3], [1.53, 0.9, 33.31], [-0.0, 3.56, 31.95], [6.14, 0.01, 29.09], [3.07, 1.78, 29.68]], "relaxed_positions_A": [[1.49, 4.41, 7.12], [-1.49, 4.41, 7.12], [0.0, 1.83, 7.12], [6.15, 0.0, 7.35], [-1.52, 2.67, 7.38], [-0.0, 5.31, 7.38], [1.52, 2.67, 7.38], [0.0, 0.0, 9.35], [4.59, 2.65, 9.24], [3.07, 0.03, 9.24], [1.56, 2.65, 9.24], [1.53, 4.44, 9.88], [3.07, 1.78, 9.9], [-1.53, 4.44, 9.88], [0.0, 1.78, 9.88], [1.54, 4.44, 11.79], [3.07, 1.77, 11.79], [-1.54, 4.44, 11.79], [0.0, 1.77, 11.79], [4.61, 0.89, 12.41], [3.07, 3.55, 12.41], [1.54, 0.89, 12.41], [0.0, 3.55, 12.41], [4.61, 0.89, 14.3], [3.07, 3.55, 14.3], [1.54, 0.89, 14.3], [0.0, 3.55, 14.3], [0.0, 0.0, 14.92], [-1.54, 2.66, 14.92], [3.07, 0.0, 14.92], [1.54, 2.66, 14.92], [0.0, 0.0, 16.81], [-1.54, 2.66, 16.81], [3.07, 0.0, 16.81], [1.54, 2.66, 16.81], [4.61, 0.89, 17.44], [3.07, 3.55, 17.44], [1.54, 0.89, 17.44], [0.0, 3.55, 17.44], [4.61, 0.89, 19.33], [3.07, 3.55, 19.33], [1.54, 0.89, 19.33], [0.0, 3.55, 19.33], [1.54, 4.44, 19.95], [3.07, 1.77, 19.95], [-1.54, 4.44, 19.95], [0.0, 1.77, 19.95], [1.54, 4.44, 21.84], [3.07, 1.77, 21.84], [-1.54, 4.44, 21.84], [0.0, 1.77, 21.84], [0.0, 0.0, 22.46], [-1.54, 2.66, 22.46], [3.07, 0.0, 22.46], [1.54, 2.66, 22.46], [3.07, 5.32, 24.36], [-1.53, 2.67, 24.36], [0.0, 5.32, 24.36], [1.53, 2.67, 24.36], [1.54, 4.44, 24.99], [3.07, 1.78, 24.97], [-1.54, 4.44, 24.99], [0.0, 1.77, 24.99], [1.54, 4.44, 26.89], [3.07, 1.77, 26.84], [-1.54, 4.44, 26.89], [0.0, 1.77, 26.89], [4.61, 0.89, 27.54], [3.07, 3.55, 27.54], [1.54, 0.89, 27.54], [0.0, 3.55, 27.46], [0.01, 3.55, 29.32], [-0.0, 1.78, 43.66], [-1.53, 4.43, 43.66], [1.53, 4.43, 43.66], [3.07, 1.77, 41.84], [-0.0, 3.55, 41.19], [-0.01, 0.01, 40.64], [3.08, 0.01, 38.71], [1.54, 2.67, 38.71], [-1.54, 2.67, 38.7], [-0.0, 0.01, 36.79], [3.07, 1.78, 36.16], [0.0, 3.56, 35.56], [3.06, 3.55, 33.63], [4.6, 0.9, 33.64], [1.54, 0.91, 33.63], [-0.01, 3.56, 32.03], [6.15, 0.0, 29.03], [3.07, 1.78, 29.67]], "largest_force_eV_per_A": 0.028}, "notes_on_the_results": {"warnings": ["The slab of SiC carries a field, by which its levels are put 0.85 eV higher at the interface than in its middle. The values are less sure for that.", "Alone, the slab of SiC has states deep in its gap, as a face that isn't fully reconstructed does. Its bare levels, the dipole and the work may therefore be far from a real surface's, and so may the line-up where the crystals hardly bond.", "The joined cell has rearranged, moving an atom of Mg in LaMg₂ by 2.0 Å, and another search could end elsewhere.", "The crystals have begun to react or mix, and the values include that. These atoms have lost at least half of their shortest bonds to their own crystal, and are bonded to the other: 1 Mg of LaMg₂ (from Mg to C).", "Alone, the slab of SiC has rearranged, moving an atom of Si by 2.0 Å. Its bare levels are that slab's, and the work is measured against it.", "The pairs of endings don't all have the same shares of the elements at their interfaces. Between those that differ, the true order depends on the elements' chemical potentials, which the ranking leaves out.", "The comparison with measurements ranked the pairs of endings by their works of separation less the learned potential's costs of cutting their faces, and wasn't repeated with this ranking."]}, "run_times": ["structure search with the learned potential PET-MAD and D3 (90 atoms): 469 s on 16 vCPUs (AMD EPYC).", "r²SCAN+rVV10 potentials and edges of a bulk crystal in our DFT code (12 atoms): 10 s on 16 vCPUs (AMD EPYC).", "HSE06 band edges of a bulk crystal in our DFT code (12 atoms): 13 s on 16 vCPUs (Intel Xeon).", "r²SCAN+rVV10 relaxation of a slab in our DFT code, 7 runs (18 to 90 atoms): 31 to 666 s each on 16 vCPUs (AMD EPYC).", "r²SCAN+rVV10 single point of a slab in our DFT code, 7 runs (18 to 90 atoms): 25 to 194 s each on 16 vCPUs (AMD EPYC, Intel Xeon).", "r²SCAN+rVV10 single points of two or three slabs that differ in their far faces, for the ranking, in our DFT code (72 to 120 atoms): 205 s on 16 vCPUs (Intel Xeon).", "HSE06 band edges of SiC, at listed points and over the zone, in our DFT code (12 atoms): 10 s on 16 vCPUs (AMD EPYC)."]}